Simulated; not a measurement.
{"material": "P2₁/c ZrO₂(110) on P-1 Mg₂V₂O₇(001)", "family": "junctions of semiconductors and insulators", "design": {"substrate": "Mg2V2O7", "film": "ZrO2", "fit": 1}, "method": "One abrupt interface between two stoichiometric slabs in vacuum, at 0 K, with the film strained to the substrate. Indices are on the axes of each space group's standard setting. Each crystal was relaxed beforehand in r²SCAN+rVV10 in VASP. The learned potential PET-MAD ranked its faces and endings, and with D3 chose the arrangement, and but for magnetic metals and some other magnets set the film's thinning and inner displacements and each slab's far face, which DFT holds as they are. r²SCAN+rVV10 in our DFT code (PAW, 480 eV, dipole correction) relaxed up to 6 Å on each side of the interface, and the same atoms of each slab alone, for up to three pairs of endings. The values are those of the pair with the highest work of separation less the cost of its two cuts, which is the potential's less what the bare slabs gain in DFT. Band edges are those of the unstrained bulk crystals in HSE06, plus any spin–orbit shift from r²SCAN in VASP, lined up by the atoms' potentials in each slab's middle, and followed to the interface along any field there.", "check_against_measurements": {"summary": "The valence offsets were compared with published measurements on 103 pairs, whatever face was measured, and the conduction offsets on 40, many of them derived from measured gaps. They were 0.91 and 0.93 eV off (root mean square). Half of the valence offsets were within 0.38 eV, but 19 missed by over 1 eV, and the worst by 3.9 eV. Sorted afterwards, those with a face that is said to be made neutral by a partly filled plane, or with a warning of a field, did no better than predicting no change, and those with a gap of over 6 eV were about 1.2 eV off. The work and the dipole are unchecked. About a fifth of the library was added after this comparison: most of its magnets, ordered alloys and semimetals, every crystal of over 24 atoms, and those with Pr, Nd or a noble gas.", "properties": {"valence offset": {"bar": "missed, with a mean error in a change of 0.92 eV, against a bar of 0.35 and 1.76 for predicting no change", "least_change_taken_as_resolved": "0.95 eV"}, "conduction offset": {"bar": "missed, with a mean error in a change of 0.70 eV, against a bar of 0.35 and 1.42 for predicting no change", "least_change_taken_as_resolved": "0.95 eV"}}}, "warnings": ["Nothing tests how far the two crystals would react in time, or whether this interface could be grown. Other faces, endings or oxygen contents can give very different values."], "caution": "Some of these results are doubtful; see the notes after them.", "substrate": {"formula": "Mg2V2O7", "space_group": "P-1", "lattice_lengths_A": [4.923, 5.367, 10.513], "face": "(001)", "cells_in_the_ending": 1, "outer_planes_before_relaxing": "O₂, Mg at 0.4 Å, V at 0.9 Å, O₂ at 1.8 Å", "on_the_relaxed_bare_face": "each element's outermost atom lies at a depth of 0.0 Å for O, 0.6 Å for Mg and 1.0 Å for V", "hse06_gap_eV": 4.22, "r2scan_rvv10_gap_without_spin_orbit_coupling_eV": 3.02, "spin_orbit_coupling_included": false, "bare_ionisation_energy_eV": 8.21, "bare_electron_affinity_eV": 3.99}, "film": {"formula": "ZrO2", "space_group": "P2_1/c", "lattice_lengths_A": [5.141, 5.22, 5.318], "face": "(110)", "cells_in_the_ending": 1, "outer_planes_before_relaxing": "ZrO₃, Zr at 0.5 Å, O at 0.8 Å, O at 1.5 Å", "on_the_relaxed_bare_face": "each element's outermost atom lies at a depth of 0.0 Å for O and 0.4 Å for Zr", "note": "The lattice lengths are the unstrained crystal's, and the bare levels the strained film's.", "hse06_gap_eV": 5.2, "r2scan_rvv10_gap_without_spin_orbit_coupling_eV": 4.13, "spin_orbit_coupling_included": true, "bare_ionisation_energy_eV": 6.94, "bare_electron_affinity_eV": 1.74}, "fit": "2 cells of ZrO₂(110) on 3 of Mg₂V₂O₇(001), with [001] along [010], in 78.4 Å² and 252 atoms; the film is strained by +2.3% and −1.0% in the plane and −0.1% along its normal", "values": {"valence_offset_eV": 1.34, "conduction_offset_eV": 2.32, "work_of_separation_J_per_m2": 1.41, "shortest_distance_across_A": 1.97, "interface_dipole_eV": 0.07, "alignment": "staggered (type II), with the lower conduction edge in Mg₂V₂O₇ and the higher valence edge in ZrO₂"}, "standard_errors": {}, "definitions": {"valence_offset_eV": "The film's valence edge less the substrate's.", "conduction_offset_eV": "The film's conduction edge less the substrate's.", "work_of_separation_J_per_m2": "The energy to part the interface into two relaxed slabs, with the film still strained.", "shortest_distance_across_A": "The shortest distance between an atom of the substrate and one of the film.", "interface_dipole_eV": "How far joining raises the film's levels against the substrate's, from where a common vacuum level puts them."}, "search": ["the learned potential PET-MAD, with D3's dispersion, relaxed 32 placings, and has a work of separation of 1.46 J/m² for this one", "Mg₂V₂O₇ ends, before relaxing and in one cell of its face, in O₂, Mg at 0.4 Å, V at 0.9 Å, O₂ at 1.8 Å", "ZrO₂ ends, before relaxing and in one cell of its face, in ZrO₃, Zr at 0.5 Å, O at 0.8 Å, O at 1.5 Å"], "other_endings": [], "bonding": "shortest distance across 1.97 Å (O–Mg, the film's atom first); contacts within 1.17 times their covalent radii and 0.7 Å of both atoms' shortest: O–Mg 6.4 per nm² at 1.97–2.26 Å, Zr–O 7.7 per nm² at 2.16–2.56 Å", "structure": {"cell_A": [[-0.784, 5.309, 0.0], [-14.769, 0.0, 0.0], [0.0, 0.0, 51.2]], "symbols": "O O Mg V O O O V Mg O O O O Mg V O O O V Mg O O O O Mg V O O O V Mg O O O O Mg V O O O V Mg O O O O Mg V O O O V Mg O O O O Mg V O O O V Mg O O O O Mg V O O O V Mg O O O O Mg V O O O V Mg O O O O Mg V O O O V Mg O O O O Mg V O O O V Mg O O O O Mg V O O O V Mg O O O O Mg V O O O V Mg O O O O O Zr Zr O O Zr Zr O O O O O O Zr Zr O O Zr Zr O O O O O O Zr Zr O O Zr Zr O O O O O O Zr Zr O O Zr Zr O O O O O O Zr Zr O O Zr Zr O O O O O O Zr Zr O O Zr Zr O O O O O O Zr Zr O O Zr Zr O O O O O O Zr Zr O O Zr Zr O O O O O O Zr Zr O O Zr Zr O O O O O O Zr Zr O O Zr Zr O O O", "substrate_atoms": 132, "positions_from_the_learned_potential_A": [[-7.21, 3.11, 6.9], [-8.87, 0.85, 7.17], [-5.82, 4.48, 7.48], [-8.3, 2.27, 7.86], [-9.57, 3.26, 8.44], [-6.97, 5.15, 8.85], [-7.61, 2.03, 9.52], [-6.64, 0.67, 10.17], [-9.11, 3.04, 10.66], [-5.25, 1.28, 10.95], [-8.37, 4.9, 11.11], [-5.66, 3.85, 11.94], [-7.93, 2.14, 12.19], [-9.0, 0.38, 12.4], [-6.58, 2.86, 12.96], [-5.53, 1.56, 13.66], [-7.08, 3.76, 14.24], [-9.46, 5.25, 14.41], [-9.76, 1.02, 15.21], [-8.28, 4.24, 15.72], [-8.97, 2.35, 15.89], [-6.27, 0.57, 16.14], [-9.61, 5.25, 16.98], [-6.9, 3.48, 17.23], [-7.59, 1.58, 17.4], [-6.12, 4.8, 17.91], [-6.41, 0.57, 18.71], [-8.8, 2.06, 18.88], [-10.35, 4.26, 19.46], [-9.3, 2.97, 20.16], [-6.09, 0.13, 20.72], [-7.93, 3.66, 20.92], [-5.29, 1.96, 21.18], [-7.49, 0.89, 22.06], [-5.7, 4.53, 22.3], [-6.78, 2.77, 22.36], [-9.2, 5.15, 23.03], [-8.15, 3.76, 23.67], [-8.99, 0.74, 24.27], [-6.55, 1.91, 24.9], [-7.68, 3.08, 25.26], [-5.28, 0.84, 26.3], [-6.83, 4.22, 26.17], [-9.06, 2.68, 26.22], [-2.29, 3.11, 6.9], [-3.95, 0.85, 7.17], [-0.89, 4.48, 7.48], [-3.37, 2.27, 7.86], [-4.64, 3.26, 8.44], [-2.04, 5.15, 8.85], [-2.68, 2.03, 9.52], [-1.72, 0.67, 10.17], [-4.19, 3.04, 10.66], [-0.33, 1.28, 10.95], [-3.45, 4.9, 11.11], [-0.74, 3.85, 11.94], [-3.01, 2.14, 12.19], [-4.08, 0.38, 12.4], [-1.66, 2.86, 12.96], [-0.61, 1.56, 13.66], [-2.16, 3.76, 14.24], [-4.54, 5.25, 14.41], [-4.84, 1.02, 15.21], [-3.36, 4.24, 15.72], [-4.05, 2.35, 15.89], [-1.34, 0.57, 16.14], [-4.69, 5.25, 16.98], [-1.98, 3.48, 17.23], [-2.67, 1.58, 17.4], [-1.19, 4.8, 17.91], [-1.49, 0.57, 18.71], [-3.87, 2.06, 18.88], [-5.42, 4.26, 19.46], [-4.37, 2.97, 20.16], [-1.17, 0.13, 20.72], [-3.01, 3.66, 20.93], [-0.42, 1.96, 21.14], [-2.59, 0.86, 22.31], [-0.75, 4.59, 22.11], [-1.83, 2.77, 22.32], [-4.37, 5.11, 23.22], [-3.4, 3.63, 23.74], [-4.11, 0.53, 24.59], [-0.85, 2.96, 24.18], [-2.16, 3.53, 25.03], [-0.3, 1.43, 25.89], [-2.12, 4.97, 25.94], [-2.23, 2.42, 26.29], [-12.13, 3.11, 6.9], [-13.8, 0.85, 7.17], [-10.74, 4.48, 7.48], [-13.22, 2.27, 7.86], [-14.49, 3.26, 8.44], [-11.89, 5.15, 8.85], [-12.53, 2.03, 9.52], [-11.57, 0.67, 10.17], [-14.03, 3.04, 10.66], [-10.18, 1.28, 10.95], [-13.29, 4.9, 11.11], [-10.58, 3.85, 11.94], [-12.86, 2.14, 12.19], [-13.93, 0.38, 12.4], [-11.5, 2.86, 12.96], [-10.45, 1.56, 13.66], [-12.0, 3.76, 14.24], [-14.38, 5.25, 14.41], [-14.68, 1.02, 15.21], [-13.21, 4.24, 15.72], [-13.9, 2.35, 15.89], [-11.19, 0.57, 16.14], [-14.53, 5.25, 16.98], [-11.83, 3.48, 17.23], [-12.52, 1.58, 17.4], [-11.04, 4.8, 17.91], [-11.34, 0.57, 18.71], [-13.72, 2.06, 18.88], [-15.27, 4.26, 19.46], [-14.22, 2.97, 20.16], [-11.01, 0.13, 20.72], [-12.85, 3.67, 20.91], [-10.21, 1.94, 21.17], [-12.53, 0.97, 21.99], [-10.54, 4.51, 22.19], [-11.67, 2.77, 22.34], [-14.22, 5.25, 22.99], [-12.96, 4.04, 23.54], [-13.98, 0.7, 24.34], [-11.45, 2.14, 24.45], [-12.32, 3.45, 25.06], [-10.33, 1.19, 25.81], [-11.23, 4.5, 25.8], [-13.66, 3.11, 26.06], [-13.39, 0.24, 44.3], [-13.74, 3.05, 44.26], [-10.45, 0.89, 44.17], [-0.8, 4.01, 43.93], [-12.26, 4.52, 43.8], [-2.87, 3.67, 43.95], [-0.88, 2.32, 42.79], [-13.71, 1.56, 42.7], [-2.92, 1.97, 42.52], [-0.86, 5.06, 42.3], [-12.15, 3.02, 42.22], [-11.86, 0.34, 42.11], [-2.31, 0.81, 40.76], [-2.63, 3.49, 40.68], [-14.12, 1.49, 40.59], [-11.93, 4.46, 40.46], [-1.13, 4.95, 40.25], [-13.97, 4.21, 40.04], [-11.98, 2.71, 39.26], [-2.66, 2.01, 38.99], [-13.98, 2.47, 38.78], [-10.99, 0.12, 38.68], [-1.15, 3.47, 38.57], [-0.71, 0.83, 38.52], [-13.34, 1.25, 37.12], [-13.68, 3.91, 37.07], [-3.06, 1.96, 36.96], [-0.85, 4.91, 36.86], [-11.39, 0.06, 36.65], [-2.85, 4.68, 36.38], [-0.86, 3.13, 35.62], [-13.7, 2.44, 35.35], [-2.86, 2.9, 35.15], [-14.64, 0.55, 35.04], [-12.18, 3.9, 34.94], [-11.75, 1.25, 34.88], [-2.22, 1.67, 33.49], [-2.57, 4.34, 33.43], [-14.1, 2.38, 33.33], [-11.1, 0.03, 33.22], [-0.27, 0.48, 33.02], [-13.89, 5.1, 32.75], [-11.9, 3.54, 32.01], [-2.6, 2.87, 31.73], [-13.91, 3.34, 31.52], [-10.85, 0.92, 31.38], [-1.1, 4.33, 31.34], [-0.62, 1.69, 31.25], [-13.22, 2.1, 29.87], [-13.72, 4.78, 29.89], [-2.98, 2.83, 29.68], [-14.77, 0.47, 29.57], [-11.28, 0.85, 29.32], [-2.03, 0.24, 29.11], [-0.84, 3.99, 28.32], [-13.72, 3.26, 28.21], [-2.91, 3.83, 27.92], [-14.52, 1.38, 27.79], [-12.1, 4.46, 28.1], [-11.33, 1.92, 27.49], [-6.01, 0.24, 44.3], [-6.35, 3.05, 44.26], [-3.07, 0.89, 44.17], [-8.19, 4.01, 43.93], [-4.87, 4.52, 43.8], [-10.26, 3.67, 43.95], [-8.27, 2.32, 42.79], [-6.32, 1.56, 42.7], [-10.3, 1.97, 42.52], [-8.25, 5.06, 42.3], [-4.77, 3.02, 42.22], [-4.48, 0.34, 42.11], [-9.69, 0.81, 40.76], [-10.01, 3.49, 40.68], [-6.73, 1.49, 40.59], [-4.55, 4.46, 40.46], [-8.51, 4.95, 40.25], [-6.59, 4.21, 40.04], [-4.59, 2.71, 39.26], [-10.05, 2.01, 38.99], [-6.6, 2.47, 38.78], [-3.6, 0.12, 38.68], [-8.53, 3.47, 38.57], [-8.1, 0.83, 38.52], [-5.95, 1.25, 37.12], [-6.3, 3.91, 37.07], [-10.45, 1.96, 36.96], [-8.23, 4.91, 36.86], [-4.0, 0.06, 36.65], [-10.24, 4.68, 36.38], [-8.24, 3.13, 35.62], [-6.31, 2.44, 35.35], [-10.25, 2.9, 35.15], [-7.25, 0.55, 35.04], [-4.8, 3.9, 34.94], [-4.36, 1.25, 34.88], [-9.6, 1.67, 33.49], [-9.95, 4.34, 33.43], [-6.71, 2.38, 33.33], [-3.71, 0.03, 33.22], [-7.65, 0.48, 33.02], [-6.5, 5.1, 32.75], [-4.51, 3.57, 32.02], [-9.96, 2.85, 31.71], [-6.55, 3.34, 31.53], [-3.52, 0.99, 31.4], [-8.46, 4.34, 31.32], [-8.02, 1.68, 31.24], [-5.85, 2.15, 29.94], [-6.21, 4.79, 29.84], [-10.35, 2.76, 29.71], [-7.35, 0.5, 29.5], [-3.96, 0.98, 29.34], [-9.3, 0.28, 28.92], [-8.17, 3.9, 28.49], [-6.2, 3.34, 28.2], [-10.17, 3.65, 27.92], [-6.81, 1.36, 27.73], [-4.79, 4.86, 27.69], [-4.4, 2.27, 27.63]], "relaxed_positions_A": [[-7.21, 3.11, 6.9], [-8.87, 0.85, 7.17], [-5.82, 4.48, 7.48], [-8.3, 2.27, 7.86], [-9.57, 3.26, 8.44], [-6.97, 5.15, 8.85], [-7.61, 2.03, 9.52], [-6.64, 0.67, 10.17], [-9.11, 3.04, 10.66], [-5.25, 1.28, 10.95], [-8.37, 4.9, 11.11], [-5.66, 3.85, 11.94], [-7.93, 2.14, 12.19], [-9.0, 0.38, 12.4], [-6.58, 2.86, 12.96], [-5.53, 1.56, 13.66], [-7.08, 3.76, 14.24], [-9.46, 5.25, 14.41], [-9.76, 1.02, 15.21], [-8.28, 4.24, 15.72], [-8.97, 2.35, 15.89], [-6.27, 0.57, 16.14], [-9.61, 5.25, 16.98], [-6.9, 3.48, 17.23], [-7.59, 1.58, 17.4], [-6.12, 4.8, 17.91], [-6.41, 0.57, 18.71], [-8.8, 2.06, 18.88], [-10.35, 4.26, 19.46], [-9.3, 2.97, 20.16], [-6.09, 0.13, 20.72], [-7.92, 3.65, 20.91], [-5.29, 1.96, 21.18], [-7.49, 0.9, 22.04], [-5.68, 4.53, 22.26], [-6.77, 2.77, 22.38], [-9.2, 5.16, 23.02], [-8.16, 3.78, 23.66], [-8.99, 0.75, 24.25], [-6.54, 1.93, 24.84], [-7.68, 3.08, 25.25], [-5.27, 0.85, 26.31], [-6.84, 4.23, 26.14], [-9.07, 2.69, 26.2], [-2.29, 3.11, 6.9], [-3.95, 0.85, 7.17], [-0.89, 4.48, 7.48], [-3.37, 2.27, 7.86], [-4.64, 3.26, 8.44], [-2.04, 5.15, 8.85], [-2.68, 2.03, 9.52], [-1.72, 0.67, 10.17], [-4.19, 3.04, 10.66], [-0.33, 1.28, 10.95], [-3.45, 4.9, 11.11], [-0.74, 3.85, 11.94], [-3.01, 2.14, 12.19], [-4.08, 0.38, 12.4], [-1.66, 2.86, 12.96], [-0.61, 1.56, 13.66], [-2.16, 3.76, 14.24], [-4.54, 5.25, 14.41], [-4.84, 1.02, 15.21], [-3.36, 4.24, 15.72], [-4.05, 2.35, 15.89], [-1.34, 0.57, 16.14], [-4.69, 5.25, 16.98], [-1.98, 3.48, 17.23], [-2.67, 1.58, 17.4], [-1.19, 4.8, 17.91], [-1.49, 0.57, 18.71], [-3.87, 2.06, 18.88], [-5.42, 4.26, 19.46], [-4.37, 2.97, 20.16], [-1.17, 0.13, 20.72], [-3.01, 3.66, 20.91], [-0.42, 1.96, 21.13], [-2.57, 0.86, 22.28], [-0.74, 4.58, 22.09], [-1.83, 2.78, 22.33], [-4.36, 5.11, 23.19], [-3.4, 3.63, 23.72], [-4.11, 0.53, 24.56], [-0.85, 2.97, 24.17], [-2.16, 3.55, 25.02], [-0.3, 1.46, 25.88], [-2.12, 5.0, 25.9], [-2.24, 2.43, 26.28], [-12.13, 3.11, 6.9], [-13.8, 0.85, 7.17], [-10.74, 4.48, 7.48], [-13.22, 2.27, 7.86], [-14.49, 3.26, 8.44], [-11.89, 5.15, 8.85], [-12.53, 2.03, 9.52], [-11.57, 0.67, 10.17], [-14.03, 3.04, 10.66], [-10.18, 1.28, 10.95], [-13.29, 4.9, 11.11], [-10.58, 3.85, 11.94], [-12.86, 2.14, 12.19], [-13.93, 0.38, 12.4], [-11.5, 2.86, 12.96], [-10.45, 1.56, 13.66], [-12.0, 3.76, 14.24], [-14.38, 5.25, 14.41], [-14.68, 1.02, 15.21], [-13.21, 4.24, 15.72], [-13.9, 2.35, 15.89], [-11.19, 0.57, 16.14], [-14.53, 5.25, 16.98], [-11.83, 3.48, 17.23], [-12.52, 1.58, 17.4], [-11.04, 4.8, 17.91], [-11.34, 0.57, 18.71], [-13.72, 2.06, 18.88], [-15.27, 4.26, 19.46], [-14.22, 2.97, 20.16], [-11.01, 0.13, 20.72], [-12.85, 3.66, 20.9], [-10.21, 1.94, 21.16], [-12.52, 0.98, 21.96], [-10.54, 4.51, 22.17], [-11.67, 2.77, 22.35], [-14.21, 5.25, 22.97], [-12.97, 4.05, 23.53], [-13.99, 0.73, 24.3], [-11.45, 2.14, 24.42], [-12.32, 3.45, 25.05], [-10.35, 1.2, 25.81], [-11.23, 4.51, 25.76], [-13.66, 3.12, 26.05], [-13.39, 0.24, 44.29], [-13.74, 3.06, 44.24], [-10.45, 0.9, 44.16], [-0.8, 4.01, 43.92], [-12.26, 4.52, 43.79], [-2.87, 3.68, 43.94], [-0.88, 2.33, 42.78], [-13.71, 1.56, 42.69], [-2.92, 1.97, 42.51], [-0.86, 5.06, 42.29], [-12.16, 3.03, 42.21], [-11.86, 0.34, 42.09], [-2.31, 0.82, 40.75], [-2.63, 3.49, 40.67], [-14.12, 1.5, 40.58], [-11.93, 4.46, 40.44], [-1.13, 4.96, 40.23], [-13.97, 4.22, 40.02], [-11.98, 2.71, 39.25], [-2.66, 2.02, 38.98], [-13.98, 2.48, 38.77], [-10.99, 0.12, 38.67], [-1.15, 3.48, 38.56], [-0.71, 0.83, 38.51], [-13.34, 1.25, 37.11], [-13.69, 3.91, 37.06], [-3.06, 1.96, 36.95], [-0.85, 4.91, 36.85], [-11.39, 0.06, 36.64], [-2.85, 4.68, 36.37], [-0.86, 3.14, 35.61], [-13.7, 2.44, 35.34], [-2.87, 2.9, 35.13], [-14.64, 0.55, 35.03], [-12.18, 3.9, 34.92], [-11.75, 1.26, 34.87], [-2.22, 1.68, 33.47], [-2.57, 4.34, 33.42], [-14.1, 2.39, 33.31], [-11.1, 0.03, 33.21], [-0.27, 0.49, 33.01], [-13.89, 5.11, 32.73], [-11.9, 3.53, 31.99], [-2.6, 2.88, 31.72], [-13.91, 3.34, 31.52], [-10.85, 0.92, 31.36], [-1.11, 4.34, 31.31], [-0.63, 1.71, 31.22], [-13.21, 2.1, 29.85], [-13.72, 4.78, 29.87], [-2.98, 2.85, 29.67], [-14.77, 0.48, 29.57], [-11.29, 0.85, 29.32], [-2.03, 0.25, 29.1], [-0.84, 4.0, 28.29], [-13.72, 3.27, 28.21], [-2.91, 3.84, 27.93], [-14.53, 1.4, 27.77], [-12.1, 4.48, 28.06], [-11.34, 1.94, 27.46], [-6.01, 0.24, 44.29], [-6.35, 3.06, 44.24], [-3.07, 0.9, 44.16], [-8.19, 4.01, 43.92], [-4.87, 4.52, 43.79], [-10.26, 3.68, 43.94], [-8.27, 2.33, 42.78], [-6.33, 1.56, 42.69], [-10.3, 1.97, 42.51], [-8.25, 5.06, 42.29], [-4.77, 3.03, 42.21], [-4.48, 0.34, 42.09], [-9.69, 0.82, 40.75], [-10.02, 3.49, 40.67], [-6.73, 1.5, 40.58], [-4.55, 4.46, 40.44], [-8.51, 4.96, 40.23], [-6.59, 4.22, 40.02], [-4.59, 2.71, 39.25], [-10.05, 2.02, 38.98], [-6.6, 2.48, 38.77], [-3.6, 0.12, 38.67], [-8.53, 3.48, 38.56], [-8.1, 0.83, 38.51], [-5.95, 1.25, 37.11], [-6.3, 3.91, 37.06], [-10.45, 1.96, 36.95], [-8.23, 4.91, 36.85], [-4.0, 0.06, 36.64], [-10.24, 4.68, 36.37], [-8.24, 3.14, 35.61], [-6.31, 2.44, 35.34], [-10.25, 2.9, 35.13], [-7.25, 0.55, 35.03], [-4.8, 3.9, 34.92], [-4.36, 1.26, 34.87], [-9.6, 1.68, 33.47], [-9.95, 4.34, 33.42], [-6.72, 2.39, 33.31], [-3.71, 0.03, 33.21], [-7.65, 0.49, 33.01], [-6.5, 5.11, 32.73], [-4.51, 3.57, 31.99], [-9.96, 2.86, 31.71], [-6.54, 3.35, 31.52], [-3.53, 0.99, 31.39], [-8.47, 4.35, 31.3], [-8.02, 1.69, 31.22], [-5.85, 2.15, 29.92], [-6.21, 4.8, 29.83], [-10.37, 2.78, 29.7], [-7.36, 0.5, 29.5], [-3.96, 0.99, 29.34], [-9.3, 0.29, 28.89], [-8.17, 3.92, 28.46], [-6.2, 3.35, 28.19], [-10.18, 3.66, 27.93], [-6.82, 1.38, 27.7], [-4.8, 4.87, 27.67], [-4.4, 2.28, 27.61]], "largest_force_eV_per_A": 0.012}, "notes_on_the_results": {"warnings": ["The joined cell has rearranged, moving an atom of O in Mg₂V₂O₇ by 1.9 Å, and another search could end elsewhere."]}, "run_times": ["structure search with the learned potential PET-MAD and D3 (252 atoms): 477 s on 16 vCPUs (Intel Xeon).", "r²SCAN+rVV10 potentials and edges of a bulk crystal in our DFT code, 2 runs (12 to 22 atoms): 6 to 8 s each on 16 vCPUs (AMD EPYC).", "HSE06 band edges of a bulk crystal in our DFT code, 2 runs (12 to 22 atoms): 7 to 21 s each on 16 vCPUs (AMD EPYC, Intel Xeon).", "r²SCAN+rVV10 relaxation of a slab in our DFT code, 3 runs (120 to 252 atoms): 158 to 2,195 s each on 16 vCPUs (AMD EPYC, Intel Xeon).", "r²SCAN+rVV10 single point of a slab in our DFT code, 3 runs (120 to 252 atoms): 118 to 422 s each on 16 vCPUs (Intel Xeon)."]}